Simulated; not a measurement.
{"material": "amorphous Si₉₄Al₆ oxide", "family": "silicate, aluminate and oxynitride glasses", "design": {"Al": 6, "Mg": 0, "Sr": 0, "La": 0, "Y": 0, "Sc": 0, "Ta": 0, "Ti": 0, "nitrogen": 0}, "nominal_atomic_percent": {"Si": 31.65, "Al": 2.02, "O": 66.33}, "method": "One small cell of this glass, which a learned potential quenched from the melt. r²SCAN in the DFT code relaxed the atoms without spin, in a cell whose volume the potential had set, and HSE06 was run on the result. A gap lies between a cell's highest filled and lowest empty levels at Γ, so tail and defect states count. The formation energy is from the elements' crystals and O₂ and N₂ molecules, with no correction. The quench is many orders of magnitude faster than any real melt's, and the glass has no hydrogen or pores, so a deposited film may be denser or lighter. This composition may crystallise or unmix when it is really melted.", "check_against_measurements": "None of these values has been checked against measurements.", "atoms_in_the_cell": {"Al": 2, "O": 53, "Si": 25}, "shows_crystalline_order": false, "formation_energy_ev_per_atom": -2.927, "r2scan_gap_ev": 5.465, "hse06_gap_ev": 6.557, "relaxation": {"converged": true, "steps": 7, "energy_change_ev": -0.062, "largest_force_left_ev_per_angstrom": 0.032}, "structure_from_the_learned_potential": {"cubic_cell_side_angstrom": 10.66, "positions_angstrom": {"Al": [[2.068, 8.342, 10.303], [0.625, 5.583, 10.169]], "O": [[1.762, 4.289, 6.596], [8.859, 5.273, 2.434], [9.867, 7.435, 3.29], [2.486, 9.085, 3.828], [0.56, 8.99, 9.907], [8.673, 5.594, 4.982], [0.719, 2.69, 8.488], [9.225, 8.915, 1.071], [0.463, 5.336, 4.047], [2.312, 1.885, 10.365], [7.542, 0.91, 0.251], [0.477, 5.334, 8.49], [4.222, 3.645, 0.505], [6.743, 3.977, 3.258], [4.542, 2.741, 4.17], [7.0, 1.902, 7.579], [7.349, 7.826, 2.566], [8.435, 3.017, 1.401], [8.347, 3.061, 9.423], [4.888, 1.082, 0.2], [7.384, 4.435, 7.176], [3.259, 8.162, 8.721], [4.607, 7.85, 2.715], [2.462, 9.811, 6.389], [10.21, 1.674, 10.624], [3.633, 5.642, 7.775], [8.615, 0.433, 5.96], [6.082, 9.04, 4.439], [2.055, 7.206, 6.606], [4.783, 6.034, 10.047], [6.002, 10.57, 6.445], [9.551, 8.744, 6.293], [2.504, 1.098, 4.486], [6.64, 4.883, 0.818], [8.83, 8.495, 8.987], [2.216, 6.502, 10.126], [4.564, 8.275, 6.488], [3.251, 1.701, 2.093], [9.834, 3.962, 6.685], [6.184, 1.616, 2.437], [2.277, 3.712, 3.362], [2.66, 8.68, 1.194], [7.087, 8.245, 6.908], [8.943, 6.458, 7.397], [6.018, 9.847, 1.745], [2.367, 6.531, 2.716], [6.873, 1.994, 4.963], [0.792, 4.009, 0.199], [3.116, 5.575, 4.955], [5.859, 3.771, 9.166], [0.374, 10.394, 4.937], [10.124, 6.741, 0.004], [8.866, 9.705, 3.709]], "Si": [[5.393, 4.567, 10.492], [9.509, 9.961, 5.203], [7.138, 1.055, 6.229], [8.847, 8.49, 2.598], [0.841, 2.57, 10.123], [7.666, 4.319, 1.964], [9.809, 8.288, 10.311], [3.051, 8.439, 6.996], [3.547, 6.488, 9.14], [6.078, 2.583, 3.714], [6.175, 0.674, 1.132], [7.163, 3.308, 8.325], [2.058, 5.285, 3.724], [9.642, 5.883, 3.703], [8.704, 5.127, 6.534], [8.621, 8.026, 7.432], [2.989, 8.053, 2.633], [3.094, 2.321, 3.57], [5.948, 9.005, 6.046], [8.644, 2.124, 0.074], [1.973, 10.259, 4.861], [3.658, 2.098, 0.586], [2.616, 5.653, 6.478], [5.987, 8.655, 2.861], [0.509, 4.022, 7.595]]}}, "structure_relaxed_by_dft": {"cubic_cell_side_angstrom": 10.66, "positions_angstrom": {"Al": [[2.066, 8.339, 10.319], [0.606, 5.572, 10.174]], "O": [[1.744, 4.287, 6.557], [8.869, 5.255, 2.42], [9.86, 7.422, 3.254], [2.502, 9.086, 3.841], [0.574, 9.001, 9.888], [8.678, 5.61, 4.985], [0.716, 2.701, 8.489], [9.24, 8.936, 1.052], [0.462, 5.345, 4.056], [2.294, 1.865, 10.376], [7.525, 0.911, 0.246], [0.538, 5.35, 8.482], [4.22, 3.622, 0.481], [6.754, 3.992, 3.275], [4.537, 2.752, 4.178], [7.036, 1.888, 7.576], [7.352, 7.84, 2.533], [8.438, 3.004, 1.397], [8.349, 3.067, 9.425], [4.864, 1.062, 0.206], [7.386, 4.435, 7.168], [3.261, 8.156, 8.744], [4.616, 7.844, 2.723], [2.461, 9.816, 6.403], [10.196, 1.653, 10.608], [3.6, 5.62, 7.8], [8.599, 0.395, 5.947], [6.103, 9.015, 4.449], [2.062, 7.216, 6.629], [4.783, 6.01, 10.052], [5.98, 10.586, 6.423], [9.559, 8.713, 6.261], [2.514, 1.098, 4.495], [6.639, 4.844, 0.815], [8.85, 8.521, 8.972], [2.215, 6.506, 10.154], [4.565, 8.292, 6.49], [3.239, 1.715, 2.104], [9.835, 3.987, 6.707], [6.159, 1.673, 2.406], [2.277, 3.722, 3.383], [2.663, 8.69, 1.208], [7.1, 8.272, 6.913], [8.94, 6.459, 7.42], [6.004, 9.879, 1.789], [2.364, 6.534, 2.725], [6.883, 1.992, 4.947], [0.772, 3.993, 0.19], [3.106, 5.613, 4.973], [5.864, 3.75, 9.151], [0.376, 10.389, 4.919], [10.12, 6.754, 10.652], [8.87, 9.69, 3.695]], "Si": [[5.398, 4.538, 10.482], [9.509, 9.943, 5.188], [7.138, 1.047, 6.215], [8.853, 8.492, 2.57], [0.827, 2.556, 10.119], [7.664, 4.296, 1.967], [9.825, 8.3, 10.295], [3.054, 8.445, 7.01], [3.528, 6.464, 9.164], [6.071, 2.599, 3.715], [6.163, 0.689, 1.136], [7.179, 3.302, 8.316], [2.058, 5.291, 3.746], [9.636, 5.881, 3.695], [8.706, 5.136, 6.536], [8.632, 8.036, 7.426], [3.003, 8.052, 2.643], [3.094, 2.328, 3.582], [5.954, 9.017, 6.053], [8.637, 2.114, 0.07], [1.979, 10.261, 4.868], [3.642, 2.083, 0.589], [2.593, 5.655, 6.498], [5.996, 8.658, 2.868], [0.519, 4.033, 7.599]]}}, "run_times": ["a learned potential's quench at 7 K/ps in LAMMPS, 4 melts to a run, 4 runs (401 atoms): 5,141 to 5,272 s each on 4 vCPUs (AMD EPYC).", "a learned potential's quench of 6 small cells in LAMMPS (80 atoms): 263 s on 4 vCPUs (AMD EPYC).", "r²SCAN relaxation, 6 runs (80 atoms): 21 to 58 s each on 16 vCPUs (AMD EPYC, Intel Xeon).", "r²SCAN single point, 6 runs (80 atoms): 6 to 12 s each on 16 vCPUs (AMD EPYC).", "HSE06 single point, 6 runs (80 atoms): 15 to 22 s each on 16 vCPUs (AMD EPYC)."]}